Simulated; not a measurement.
{"material": "amorphous Sb₂₄S₇₆", "family": "chalcogenide glasses", "design": {"Ge": 0, "As": 0, "Sb": 24, "Si": 0, "Ga": 0, "chalcogens": {"S": 100}}, "nominal_atomic_percent": {"Sb": 24, "S": 76.0}, "method": "One small cell of this glass. Two learned potentials were used, both NEPs fitted to r²SCAN-D3. The second is the first, fitted further with 1,739 structures of Sb with S, Se or Te. The second quenched this cell from the melt, at the density of its own larger glasses. The first's quench, which is also among the runs, only gave the glass's own record its density. r²SCAN-D3 in the DFT code relaxed the atoms without spin, with the volume held, and HSE06 was run on the result. A gap lies between a cell's highest filled and lowest empty levels at Γ. The gap without tail states leaves about four orbitals per hundred atoms out of each band. The formation energy is from the elements' crystals, with no correction. The quench is many orders of magnitude faster than any real melt's, and the glass has no hydrogen or pores, so a deposited film may be denser or lighter. This composition may crystallise or unmix when it is really melted. The potentials' structures are approximate, which can leave the gaps a little too narrow, and the second's haven't been compared with measurements. No glass with Sb and without Ge was compared with measurements.", "check_against_measurements": "None of these values has been checked against measurements.", "atoms_in_the_cell": {"S": 63, "Sb": 20}, "shows_crystalline_order": false, "formation_energy_ev_per_atom": -0.081, "r2scan_gap_ev": null, "r2scan_gap_without_tail_states_ev": 2.15, "hse06_gap_ev": null, "hse06_gap_without_tail_states_ev": 2.722, "relaxation": {"converged": true, "largest_force_left_ev_per_angstrom": 0.04}, "structure_from_the_learned_potential": {"cubic_cell_side_angstrom": 13.249, "positions_angstrom": {"S": [[8.369, 12.58, 5.981], [13.119, 2.087, 8.551], [12.089, 2.893, 4.238], [2.638, 2.692, 5.414], [4.008, 8.476, 5.2], [9.48, 12.928, 11.985], [3.289, 12.748, 5.385], [6.802, 1.049, 8.68], [3.229, 2.631, 13.199], [8.286, 5.101, 4.064], [6.095, 9.63, 8.799], [2.579, 10.454, 7.907], [11.301, 11.445, 5.185], [13.118, 11.245, 0.058], [8.424, 3.849, 10.427], [0.384, 4.191, 11.569], [5.187, 8.355, 1.84], [6.951, 1.949, 12.901], [8.058, 13.142, 4.063], [9.035, 11.714, 2.92], [1.84, 7.432, 2.944], [0.265, 2.87, 2.761], [3.462, 5.065, 10.423], [7.159, 5.97, 0.17], [0.187, 8.556, 5.956], [5.38, 7.798, 8.276], [9.686, 4.497, 2.689], [10.41, 12.902, 6.295], [0.31, 4.718, 1.847], [4.675, 11.854, 4.188], [6.986, 9.019, 2.453], [0.76, 5.224, 7.087], [4.3, 5.313, 6.645], [11.132, 6.588, 12.641], [3.237, 0.518, 8.85], [10.282, 2.622, 3.313], [9.375, 11.082, 9.268], [9.084, 7.586, 9.086], [5.814, 12.19, 11.045], [2.522, 9.059, 3.925], [0.542, 8.926, 10.911], [12.326, 8.565, 7.655], [6.765, 2.516, 1.59], [4.279, 12.354, 2.237], [5.416, 4.599, 10.661], [0.234, 12.096, 9.97], [11.514, 10.022, 0.293], [4.27, 7.815, 12.0], [11.032, 12.074, 3.254], [4.518, 4.888, 2.798], [1.303, 10.672, 1.438], [10.568, 0.453, 0.324], [9.135, 6.742, 4.964], [11.474, 8.024, 2.919], [1.423, 12.424, 4.6], [6.399, 2.623, 7.463], [10.484, 3.71, 10.569], [4.689, 9.301, 0.074], [1.289, 7.2, 10.128], [12.219, 1.337, 12.883], [10.727, 6.026, 5.997], [10.03, 2.918, 7.237], [8.009, 9.375, 12.208]], "Sb": [[2.713, 3.712, 7.694], [2.854, 5.027, 4.618], [1.247, 1.033, 10.297], [2.92, 8.053, 7.468], [5.03, 1.205, 10.444], [6.477, 6.843, 11.236], [10.03, 9.21, 10.743], [2.397, 4.913, 12.784], [4.351, 2.524, 2.195], [2.229, 10.716, 10.322], [8.571, 7.839, 0.865], [12.735, 6.595, 4.442], [7.158, 12.7, 13.026], [12.598, 6.331, 8.763], [8.363, 9.506, 7.71], [11.802, 4.098, 13.211], [1.831, 12.947, 2.21], [10.764, 1.611, 9.165], [12.725, 7.851, 0.807], [8.176, 4.315, 8.006]]}}, "structure_relaxed_by_dft": {"cubic_cell_side_angstrom": 13.249, "positions_angstrom": {"S": [[8.633, 12.718, 5.685], [13.154, 1.943, 8.597], [11.391, 3.012, 4.402], [2.204, 2.977, 5.128], [4.271, 7.961, 4.94], [9.519, 12.918, 11.908], [4.184, 13.101, 5.146], [6.786, 0.806, 8.545], [3.571, 2.385, 0.122], [7.911, 5.828, 4.302], [5.745, 9.619, 9.124], [2.497, 10.358, 7.687], [11.58, 11.371, 5.439], [0.684, 10.859, 0.326], [8.447, 3.769, 10.438], [0.409, 4.324, 11.76], [5.117, 8.489, 1.768], [7.203, 2.042, 0.122], [8.508, 12.763, 3.629], [9.432, 11.005, 3.053], [1.983, 7.552, 2.482], [12.571, 2.144, 2.999], [3.499, 4.705, 10.667], [7.144, 6.318, 0.182], [0.265, 8.55, 5.533], [5.155, 7.773, 8.385], [8.995, 4.887, 2.853], [10.637, 13.114, 6.032], [0.305, 3.649, 1.972], [4.985, 11.82, 3.799], [6.709, 9.451, 2.352], [0.377, 5.18, 6.915], [4.207, 5.183, 6.797], [10.536, 7.103, 12.403], [3.297, 0.283, 9.127], [9.478, 3.023, 3.596], [8.864, 11.394, 9.088], [9.115, 7.933, 9.068], [5.805, 12.293, 11.467], [3.136, 8.834, 3.467], [0.661, 8.856, 10.653], [12.404, 8.708, 7.238], [6.749, 2.18, 2.109], [4.321, 12.608, 1.978], [5.513, 4.61, 10.987], [0.289, 12.008, 10.215], [12.026, 10.147, 0.217], [4.023, 7.744, 12.045], [11.427, 11.407, 3.38], [4.623, 4.91, 2.838], [1.156, 10.862, 2.336], [10.786, 0.09, 0.268], [9.215, 7.201, 5.214], [11.218, 7.706, 2.654], [2.174, 12.672, 4.933], [6.214, 2.545, 7.603], [10.51, 3.858, 10.462], [4.429, 9.358, 13.207], [1.513, 7.226, 9.728], [12.276, 1.265, 12.773], [10.779, 6.054, 5.821], [9.876, 2.753, 7.255], [7.917, 9.667, 12.177]], "Sb": [[2.377, 3.648, 7.429], [2.98, 5.377, 4.597], [1.275, 0.981, 10.438], [2.869, 7.982, 7.295], [5.249, 1.196, 10.434], [6.318, 7.01, 11.214], [9.876, 9.726, 10.624], [2.583, 4.62, 12.991], [4.3, 2.495, 2.489], [2.354, 10.677, 10.112], [8.719, 8.114, 0.663], [12.699, 6.536, 4.225], [7.382, 12.815, 0.014], [12.579, 6.617, 8.573], [7.844, 9.616, 7.777], [11.887, 3.696, 0.076], [1.914, 13.158, 2.516], [10.783, 1.673, 9.277], [12.475, 7.719, 0.532], [8.051, 4.186, 7.996]]}}, "notes_on_the_results": {"why_null": "Values of r2scan_gap_ev and hse06_gap_ev that aren't known to be sound are left out."}, "run_times": ["the first learned potential's quench at 0.5 K/ps in LAMMPS, 4 melts to a run, 4 runs (400 atoms): 8,024 to 8,040 s each on 4 vCPUs (AMD EPYC).", "the second learned potential's quench at 0.5 K/ps in LAMMPS, 16 melts to a run: 7,956 s on 16 vCPUs (AMD EPYC).", "the second learned potential's quench of small cells in LAMMPS, 6 cells to a run: 121 s on 8 vCPUs (AMD EPYC).", "r²SCAN-D3 relaxation of the atoms in the DFT code, 6 cells to a run: 632 s on 16 vCPUs (Intel Xeon).", "HSE06 single point, 6 cells to a run: 184 s on 16 vCPUs (Intel Xeon).", "r²SCAN-D3 single point, 6 cells to a run: 61 s on 16 vCPUs (Intel Xeon)."]}